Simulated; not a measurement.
{"series": "Solutes and the host's own atoms diffusing along the Σ5 (310)[001] symmetric tilt boundary of Ir (fcc)", "what_changes": "the moving element", "about": "These values are gathered from the members' own records, and the series may have further members that aren't given here. A pair of members is compared in the methods that have both. The methods disagree on it if two put it in opposite orders, each by more than any stated margin, and it's otherwise too close to tell if one is within that margin. Signs are counted likewise. A percentage is null where the mean size is within the margin. Agreement between methods doesn't show that they're right.", "quantities": [{"quantity": "activation energy in the easiest direction, in eV", "methods_and_checks": [{"for": ["H", "Li", "Be", "B", "C", "N", "O", "F", "Na", "Mg", "Al", "Si", "P", "S", "Cl", "Ar", "Ca", "Sc", "Ti", "V", "Cu", "Zn", "Ga", "Ge", "As", "Se", "Br", "Y", "Nb", "Mo", "Ru", "Rh", "Pd", "Ag", "In", "Sn", "Sb", "Te", "La", "Hf", "Ta", "W", "Re", "Ir's own atoms", "Pt", "Au", "Pb", "Bi", "Th"], "about": "r²SCAN forms and saddles in the DFT code, from a learned potential's search, with the other methods as single points on those structures, scaled to their own lattices. They're at 0 K, with one defect in a small periodic cell. Each activation energy counts from the lowest state in its own cell, so a boundary that binds the mover can have a higher one than the crystal and still carry more. H, B, C, N and O were made to travel only as interstitials. This sort missed its lab check, of activation energies in metals. Differences between guests in one metal were off by 0.41 eV, or 148% of their measured size. Differences between metals' self-diffusion were off by 0.50 eV, or 54% of their measured size. Most guests' measurements are of the triple product, which includes segregation, and were compared with the route's top over the guest in the perfect crystal. The median of three of our higher-energy boundaries stood for a polycrystal. Each was taken in its easiest direction, though a real polycrystal needs the harder ones too."}, {"for": ["Cr", "Mn", "Fe", "Co"], "about": "r²SCAN forms and saddles in the DFT code, from a learned potential's search, with the other methods as single points on those structures, scaled to their own lattices. They're at 0 K, with one defect in a small periodic cell. Each activation energy counts from the lowest state in its own cell, so a boundary that binds the mover can have a higher one than the crystal and still carry more. H, B, C, N and O were made to travel only as interstitials. This sort missed its lab check, of activation energies in metals. Differences between guests in one metal were off by 0.41 eV, or 148% of their measured size. Differences between metals' self-diffusion were off by 0.50 eV, or 54% of their measured size. Most guests' measurements are of the triple product, which includes segregation, and were compared with the route's top over the guest in the perfect crystal. The median of three of our higher-energy boundaries stood for a polycrystal. Each was taken in its easiest direction, though a real polycrystal needs the harder ones too."}], "members": [{"member": "H", "r²SCAN": 0.09, "PBEsol": 0.08, "RPBE": 0.09}, {"member": "Li", "r²SCAN": 2.26, "PBEsol": 2.29, "RPBE": 2.12}, {"member": "Be", "r²SCAN": 1.72, "PBEsol": 1.87, "RPBE": 1.65}, {"member": "B", "r²SCAN": 1.02, "PBEsol": 1.17, "RPBE": 0.95}, {"member": "C", "r²SCAN": 0.75, "PBEsol": 0.77, "RPBE": 0.7}, {"member": "N", "r²SCAN": 0.89, "PBEsol": 0.88, "RPBE": 0.82}, {"member": "O", "r²SCAN": 1.03, "PBEsol": 0.92, "RPBE": 0.93}, {"member": "F", "r²SCAN": 1.48, "PBEsol": 1.39, "RPBE": 1.47}, {"member": "Na", "r²SCAN": 3.37, "PBEsol": 3.44, "RPBE": 3.13}, {"member": "Mg", "note": "For Mg as an interstitial, or on a site beside an interstitial Ir atom, at the boundary: its highest hop along [1-30] moves 5 atoms at once, by 9.2 Å in all, in a cell only 9.8 Å wide, so its barrier may depend on that width.", "r²SCAN": 2.79, "PBEsol": 2.83, "RPBE": 2.67}, {"member": "Al", "r²SCAN": 2.16, "PBEsol": 2.19, "RPBE": 1.95}, {"member": "Si", "r²SCAN": 1.94, "PBEsol": 1.96, "RPBE": 1.75}, {"member": "P", "r²SCAN": 1.61, "PBEsol": 1.77, "RPBE": 1.49}, {"member": "S", "r²SCAN": 1.3, "PBEsol": 1.43, "RPBE": 1.2}, {"member": "Cl", "r²SCAN": 2.17, "PBEsol": 2.06, "RPBE": 1.98}, {"member": "Ar", "note": "For Ar as an interstitial, or on a site beside an interstitial Ir atom, at the boundary: in this narrow cell it can travel through its periodic image, by a closed row of displaced atoms or by leaving a part of itself behind, which is no lone defect's route. Such forms, and the hops whose proposed paths do so, were set aside. ", "r²SCAN": 2.78, "PBEsol": 3.03, "RPBE": 2.54}, {"member": "Ca", "r²SCAN": 3.96, "PBEsol": 4.24, "RPBE": 3.67}, {"member": "Sc", "r²SCAN": 3.29, "PBEsol": 3.29, "RPBE": 3.05}, {"member": "Ti", "r²SCAN": 2.51, "PBEsol": 2.52, "RPBE": 2.27}, {"member": "V", "r²SCAN": 2.38, "PBEsol": 2.38, "RPBE": 2.16}, {"member": "Cr", "r²SCAN": 2.17, "PBEsol": 2.2, "RPBE": 1.97}, {"member": "Mn", "r²SCAN": 2.27, "RPBE": 1.92}, {"member": "Fe", "r²SCAN": 2.06, "PBEsol": 2.05, "RPBE": 1.86}, {"member": "Co", "r²SCAN": 2.06, "PBEsol": 2.02, "RPBE": 1.85}, {"member": "Cu", "r²SCAN": 2.16, "PBEsol": 2.16, "RPBE": 2.03}, {"member": "Zn", "r²SCAN": 2.13, "PBEsol": 2.15, "RPBE": 2.01}, {"member": "Ga", "r²SCAN": 2.17, "PBEsol": 2.21, "RPBE": 1.96}, {"member": "Ge", "r²SCAN": 1.98, "PBEsol": 2.17, "RPBE": 1.86}, {"member": "As", "r²SCAN": 1.79, "PBEsol": 1.86, "RPBE": 1.68}, {"member": "Se", "r²SCAN": 2.03, "PBEsol": 2.11, "RPBE": 1.9}, {"member": "Br", "r²SCAN": 2.44, "PBEsol": 2.54, "RPBE": 2.28}, {"member": "Y", "r²SCAN": 4.24, "PBEsol": 4.5, "RPBE": 3.94}, {"member": "Nb", "r²SCAN": 2.64, "PBEsol": 2.77, "RPBE": 2.42}, {"member": "Mo", "r²SCAN": 2.71, "PBEsol": 2.74, "RPBE": 2.48}, {"member": "Ru", "r²SCAN": 2.37, "PBEsol": 2.41, "RPBE": 2.14}, {"member": "Rh", "r²SCAN": 2.26, "PBEsol": 2.25, "RPBE": 2.07}, {"member": "Pd", "note": "For Pd as an interstitial, or on a site beside an interstitial Ir atom, at the boundary: its highest hop along [1-30] moves 4 atoms at once, by 7.5 Å in all, in a cell only 9.8 Å wide, so its barrier may depend on that width.", "r²SCAN": 2.67, "PBEsol": 2.7, "RPBE": 2.45}, {"member": "Ag", "r²SCAN": 3.02, "PBEsol": 3.0, "RPBE": 2.81}, {"member": "In", "r²SCAN": 3.02, "PBEsol": 3.07, "RPBE": 2.8}, {"member": "Sn", "r²SCAN": 2.67, "PBEsol": 2.77, "RPBE": 2.51}, {"member": "Sb", "r²SCAN": 2.5, "PBEsol": 2.65, "RPBE": 2.36}, {"member": "Te", "r²SCAN": 2.41, "PBEsol": 2.67, "RPBE": 2.32}, {"member": "La", "note": "For La in place of Ir, with one Ir vacancy, at the boundary: in this narrow cell it can travel through its periodic image, by a closed row of displaced atoms or by leaving a part of itself behind, which is no lone defect's route. Such forms, and the hops whose proposed paths do so, were set aside. ", "r²SCAN": 3.48, "PBEsol": 3.87, "RPBE": 3.29}, {"member": "Hf", "note": "For Hf as an interstitial, or on a site beside an interstitial Ir atom, at the boundary: in this narrow cell it can travel through its periodic image, by a closed row of displaced atoms or by leaving a part of itself behind, which is no lone defect's route. Such forms, and the hops whose proposed paths do so, were set aside. ", "r²SCAN": 3.37, "PBEsol": 3.47, "RPBE": 3.15}, {"member": "Ta", "r²SCAN": 2.73, "PBEsol": 2.72, "RPBE": 2.48}, {"member": "W", "r²SCAN": 2.73, "PBEsol": 2.77, "RPBE": 2.5}, {"member": "Re", "r²SCAN": 2.69, "PBEsol": 2.75, "RPBE": 2.45}, {"member": "Ir's own atoms", "r²SCAN": 2.09, "PBEsol": 2.11, "RPBE": 1.88}, {"member": "Pt", "r²SCAN": 2.56, "PBEsol": 2.56, "RPBE": 2.33}, {"member": "Au", "r²SCAN": 2.89, "PBEsol": 2.94, "RPBE": 2.68}, {"member": "Pb", "r²SCAN": 2.85, "PBEsol": 3.21, "RPBE": 2.66}, {"member": "Bi", "r²SCAN": 2.87, "PBEsol": 3.23, "RPBE": 2.73}, {"member": "Th", "r²SCAN": 3.73, "PBEsol": 4.16, "RPBE": 3.55}], "agreement": {"margin": 0.05, "RPBE against r²SCAN": {"on_each_member's_sign": {"agree": 53, "disagree": 0}, "on_each_pair's_order": {"agree": 1292, "disagree": 3, "too_close_to_tell": 83}, "mean_difference": -0.176, "mean_absolute_difference_as_percent_of_the_mean_size": 7.5, "mean_absolute_difference_in_changes_between_members_as_percent_of_their_mean_size": 9.2}, "PBEsol against r²SCAN": {"on_each_member's_sign": {"agree": 52, "disagree": 0}, "on_each_pair's_order": {"agree": 1229, "disagree": 12, "too_close_to_tell": 85}, "mean_difference": 0.0829, "mean_absolute_difference_as_percent_of_the_mean_size": 4.2, "mean_absolute_difference_in_changes_between_members_as_percent_of_their_mean_size": 14.9}}}, {"quantity": "segregation energy of the lowest state, in eV (negative where it's bound)", "methods_and_checks": [{"for": ["H", "Li", "Be", "B", "C", "N", "O", "F", "Na", "Mg", "Al", "Si", "P", "S", "Cl", "Ar", "Ca", "Sc", "Ti", "V", "Cu", "Zn", "Ga", "Ge", "As", "Se", "Br", "Y", "Nb", "Mo", "Ru", "Rh", "Pd", "Ag", "In", "Sn", "Sb", "Te", "La", "Hf", "Ta", "W", "Re", "Pt", "Au", "Pb", "Bi", "Th"], "about": "r²SCAN forms and saddles in the DFT code, from a learned potential's search, with the other methods as single points on those structures, scaled to their own lattices. They're at 0 K, with one defect in a small periodic cell. Each activation energy counts from the lowest state in its own cell, so a boundary that binds the mover can have a higher one than the crystal and still carry more. H, B, C, N and O were made to travel only as interstitials. This sort missed its lab check, of activation energies in metals. Differences between guests in one metal were off by 0.41 eV, or 148% of their measured size. Differences between metals' self-diffusion were off by 0.50 eV, or 54% of their measured size. Most guests' measurements are of the triple product, which includes segregation, and were compared with the route's top over the guest in the perfect crystal. The median of three of our higher-energy boundaries stood for a polycrystal. Each was taken in its easiest direction, though a real polycrystal needs the harder ones too."}, {"for": ["Cr", "Mn", "Fe", "Co"], "about": "r²SCAN forms and saddles in the DFT code, from a learned potential's search, with the other methods as single points on those structures, scaled to their own lattices. They're at 0 K, with one defect in a small periodic cell. Each activation energy counts from the lowest state in its own cell, so a boundary that binds the mover can have a higher one than the crystal and still carry more. H, B, C, N and O were made to travel only as interstitials. This sort missed its lab check, of activation energies in metals. Differences between guests in one metal were off by 0.41 eV, or 148% of their measured size. Differences between metals' self-diffusion were off by 0.50 eV, or 54% of their measured size. Most guests' measurements are of the triple product, which includes segregation, and were compared with the route's top over the guest in the perfect crystal. The median of three of our higher-energy boundaries stood for a polycrystal. Each was taken in its easiest direction, though a real polycrystal needs the harder ones too."}], "members": [{"member": "H", "r²SCAN": -0.82, "PBEsol": -0.76, "RPBE": -0.73}, {"member": "Li", "r²SCAN": -0.29, "PBEsol": -0.31, "RPBE": -0.33}, {"member": "Be", "r²SCAN": -0.93, "PBEsol": -1.0, "RPBE": -0.89}, {"member": "B", "r²SCAN": -1.77, "PBEsol": -1.95, "RPBE": -1.6}, {"member": "C", "r²SCAN": -1.92, "PBEsol": -1.85, "RPBE": -1.7}, {"member": "N", "r²SCAN": -1.52, "PBEsol": -1.68, "RPBE": -1.42}, {"member": "O", "r²SCAN": -1.5, "PBEsol": -1.67, "RPBE": -1.41}, {"member": "F", "r²SCAN": -1.74, "PBEsol": -1.67, "RPBE": -1.65}, {"member": "Na", "r²SCAN": -1.25, "PBEsol": -1.28, "RPBE": -1.3}, {"member": "Mg", "note": "For Mg as an interstitial, or on a site beside an interstitial Ir atom, at the boundary: its highest hop along [1-30] moves 5 atoms at once, by 9.2 Å in all, in a cell only 9.8 Å wide, so its barrier may depend on that width.", "r²SCAN": -0.62, "PBEsol": -0.71, "RPBE": -0.66}, {"member": "Al", "r²SCAN": -0.18, "PBEsol": -0.23, "RPBE": -0.18}, {"member": "Si", "r²SCAN": -0.91, "PBEsol": -0.89, "RPBE": -0.89}, {"member": "P", "r²SCAN": -2.36, "PBEsol": -2.26, "RPBE": -2.15}, {"member": "S", "r²SCAN": -2.05, "PBEsol": -2.04, "RPBE": -1.8}, {"member": "Cl", "r²SCAN": -2.12, "PBEsol": -2.13, "RPBE": -2.03}, {"member": "Ar", "note": "For Ar as an interstitial, or on a site beside an interstitial Ir atom, at the boundary: in this narrow cell it can travel through its periodic image, by a closed row of displaced atoms or by leaving a part of itself behind, which is no lone defect's route. Such forms, and the hops whose proposed paths do so, were set aside. ", "r²SCAN": -2.88, "PBEsol": -2.81, "RPBE": -2.72}, {"member": "Ca", "r²SCAN": -2.27, "PBEsol": -2.24, "RPBE": -2.19}, {"member": "Sc", "r²SCAN": -1.07, "PBEsol": -1.12, "RPBE": -1.06}, {"member": "Ti", "r²SCAN": -0.24, "PBEsol": -0.22, "RPBE": -0.21}, {"member": "V", "r²SCAN": -0.22, "PBEsol": -0.21, "RPBE": -0.2}, {"member": "Cr", "r²SCAN": -0.1, "PBEsol": -0.16, "RPBE": -0.13}, {"member": "Mn", "r²SCAN": -0.23, "RPBE": -0.1}, {"member": "Fe", "r²SCAN": -0.08, "PBEsol": -0.1, "RPBE": -0.08}, {"member": "Co", "r²SCAN": -0.12, "PBEsol": -0.17, "RPBE": -0.14}, {"member": "Cu", "r²SCAN": -0.25, "PBEsol": -0.23, "RPBE": -0.28}, {"member": "Zn", "r²SCAN": -0.31, "PBEsol": -0.36, "RPBE": -0.38}, {"member": "Ga", "r²SCAN": -0.43, "PBEsol": -0.47, "RPBE": -0.4}, {"member": "Ge", "r²SCAN": -0.86, "PBEsol": -0.87, "RPBE": -0.79}, {"member": "As", "r²SCAN": -1.37, "PBEsol": -1.3, "RPBE": -1.22}, {"member": "Se", "r²SCAN": -1.64, "PBEsol": -1.5, "RPBE": -1.46}, {"member": "Br", "r²SCAN": -2.41, "PBEsol": -2.19, "RPBE": -2.15}, {"member": "Y", "r²SCAN": -2.56, "PBEsol": -2.55, "RPBE": -2.4}, {"member": "Nb", "r²SCAN": -0.3, "PBEsol": -0.38, "RPBE": -0.27}, {"member": "Mo", "r²SCAN": -0.28, "PBEsol": -0.27, "RPBE": -0.25}, {"member": "Ru", "note": "For Ru in place of Ir, with one Ir vacancy, in the perfect crystal: the final single point at its highest point in any direction is magnetic, which lowers it by 0.11 eV in r²SCAN, and it wasn't relaxed in that state.", "r²SCAN": -0.07, "PBEsol": -0.06, "RPBE": -0.06}, {"member": "Rh", "r²SCAN": -0.16, "PBEsol": -0.13, "RPBE": -0.16}, {"member": "Pd", "note": "For Pd as an interstitial, or on a site beside an interstitial Ir atom, at the boundary: its highest hop along [1-30] moves 4 atoms at once, by 7.5 Å in all, in a cell only 9.8 Å wide, so its barrier may depend on that width.", "r²SCAN": -0.62, "PBEsol": -0.56, "RPBE": -0.59}, {"member": "Ag", "r²SCAN": -1.04, "PBEsol": -0.98, "RPBE": -1.0}, {"member": "In", "r²SCAN": -1.15, "PBEsol": -1.24, "RPBE": -1.17}, {"member": "Sn", "r²SCAN": -1.11, "PBEsol": -1.25, "RPBE": -1.14}, {"member": "Sb", "r²SCAN": -1.3, "PBEsol": -1.44, "RPBE": -1.33}, {"member": "Te", "r²SCAN": -1.77, "PBEsol": -1.87, "RPBE": -1.73}, {"member": "La", "note": "For La in place of Ir, with one Ir vacancy, at the boundary: in this narrow cell it can travel through its periodic image, by a closed row of displaced atoms or by leaving a part of itself behind, which is no lone defect's route. Such forms, and the hops whose proposed paths do so, were set aside. ", "r²SCAN": -3.97, "PBEsol": -3.86, "RPBE": -3.65}, {"member": "Hf", "note": "For Hf as an interstitial, or on a site beside an interstitial Ir atom, at the boundary: in this narrow cell it can travel through its periodic image, by a closed row of displaced atoms or by leaving a part of itself behind, which is no lone defect's route. Such forms, and the hops whose proposed paths do so, were set aside. ", "r²SCAN": -1.04, "PBEsol": -1.15, "RPBE": -1.04}, {"member": "Ta", "r²SCAN": -0.34, "PBEsol": -0.33, "RPBE": -0.31}, {"member": "W", "r²SCAN": -0.32, "PBEsol": -0.31, "RPBE": -0.29}, {"member": "Re", "note": "For Re in place of Ir, with one Ir vacancy, in the perfect crystal: the final single point at its highest point in any direction is magnetic, which lowers it by 0.19 eV in r²SCAN and 0.07 eV in RPBE, and it wasn't relaxed in that state.", "r²SCAN": -0.26, "PBEsol": -0.25, "RPBE": -0.24}, {"member": "Pt", "r²SCAN": -0.49, "PBEsol": -0.47, "RPBE": -0.46}, {"member": "Au", "r²SCAN": -1.04, "PBEsol": -1.0, "RPBE": -0.98}, {"member": "Pb", "r²SCAN": -1.89, "PBEsol": -1.97, "RPBE": -1.87}, {"member": "Bi", "r²SCAN": -2.22, "PBEsol": -2.34, "RPBE": -2.2}, {"member": "Th", "r²SCAN": -3.96, "PBEsol": -3.9, "RPBE": -3.61}], "agreement": {"margin": 0.05, "RPBE against r²SCAN": {"on_each_member's_sign": {"agree": 52, "disagree": 0}, "on_each_pair's_order": {"agree": 1233, "disagree": 4, "too_close_to_tell": 89}, "mean_difference": 0.0644, "mean_absolute_difference_as_percent_of_the_mean_size": 6.7, "mean_absolute_difference_in_changes_between_members_as_percent_of_their_mean_size": 9.7}, "PBEsol against r²SCAN": {"on_each_member's_sign": {"agree": 51, "disagree": 0}, "on_each_pair's_order": {"agree": 1187, "disagree": 6, "too_close_to_tell": 82}, "mean_difference": -0.0112, "mean_absolute_difference_as_percent_of_the_mean_size": 5.4, "mean_absolute_difference_in_changes_between_members_as_percent_of_their_mean_size": 8.7}}}, {"quantity": "activation energy in the easiest direction less the perfect crystal's, in eV", "methods_and_checks": [{"for": ["H", "Li", "Be", "B", "C", "N", "O", "F", "Na", "Mg", "Al", "Si", "P", "S", "Cl", "Ar", "Ca", "Sc", "Ti", "V", "Cu", "Zn", "Ga", "Ge", "As", "Se", "Br", "Y", "Nb", "Mo", "Ru", "Rh", "Pd", "Ag", "In", "Sn", "Sb", "Te", "La", "Hf", "Ta", "W", "Re", "Ir's own atoms", "Pt", "Au", "Pb", "Bi", "Th"], "about": "r²SCAN forms and saddles in the DFT code, from a learned potential's search, with the other methods as single points on those structures, scaled to their own lattices. They're at 0 K, with one defect in a small periodic cell. Each activation energy counts from the lowest state in its own cell, so a boundary that binds the mover can have a higher one than the crystal and still carry more. H, B, C, N and O were made to travel only as interstitials. This sort missed its lab check, of activation energies in metals. Differences between guests in one metal were off by 0.41 eV, or 148% of their measured size. Differences between metals' self-diffusion were off by 0.50 eV, or 54% of their measured size. Most guests' measurements are of the triple product, which includes segregation, and were compared with the route's top over the guest in the perfect crystal. The median of three of our higher-energy boundaries stood for a polycrystal. Each was taken in its easiest direction, though a real polycrystal needs the harder ones too."}, {"for": ["Cr", "Mn", "Fe", "Co"], "about": "r²SCAN forms and saddles in the DFT code, from a learned potential's search, with the other methods as single points on those structures, scaled to their own lattices. They're at 0 K, with one defect in a small periodic cell. Each activation energy counts from the lowest state in its own cell, so a boundary that binds the mover can have a higher one than the crystal and still carry more. H, B, C, N and O were made to travel only as interstitials. This sort missed its lab check, of activation energies in metals. Differences between guests in one metal were off by 0.41 eV, or 148% of their measured size. Differences between metals' self-diffusion were off by 0.50 eV, or 54% of their measured size. Most guests' measurements are of the triple product, which includes segregation, and were compared with the route's top over the guest in the perfect crystal. The median of three of our higher-energy boundaries stood for a polycrystal. Each was taken in its easiest direction, though a real polycrystal needs the harder ones too."}], "members": [{"member": "H", "r²SCAN": -0.21, "PBEsol": -0.35, "RPBE": -0.23}, {"member": "Li", "r²SCAN": -1.87, "PBEsol": -2.15, "RPBE": -1.77}, {"member": "Be", "r²SCAN": -1.79, "PBEsol": -1.99, "RPBE": -1.64}, {"member": "B", "r²SCAN": -1.38, "PBEsol": -1.33, "RPBE": -1.31}, {"member": "C", "r²SCAN": -0.8, "PBEsol": -0.97, "RPBE": -0.79}, {"member": "N", "r²SCAN": -1.37, "PBEsol": -1.23, "RPBE": -1.19}, {"member": "O", "r²SCAN": -1.84, "PBEsol": -1.73, "RPBE": -1.7}, {"member": "F", "r²SCAN": -1.46, "PBEsol": -1.88, "RPBE": -1.33}, {"member": "Na", "r²SCAN": -0.75, "PBEsol": -1.02, "RPBE": -0.68}, {"member": "Mg", "note": "For Mg as an interstitial, or on a site beside an interstitial Ir atom, at the boundary: its highest hop along [1-30] moves 5 atoms at once, by 9.2 Å in all, in a cell only 9.8 Å wide, so its barrier may depend on that width.", "r²SCAN": -1.47, "PBEsol": -1.76, "RPBE": -1.3}, {"member": "Al", "r²SCAN": -1.95, "PBEsol": -2.25, "RPBE": -1.9}, {"member": "Si", "r²SCAN": -1.28, "PBEsol": -1.64, "RPBE": -1.24}, {"member": "P", "r²SCAN": -0.52, "PBEsol": -0.81, "RPBE": -0.56}, {"member": "S", "r²SCAN": -1.42, "PBEsol": -1.59, "RPBE": -1.42}, {"member": "Cl", "r²SCAN": -1.02, "PBEsol": -1.41, "RPBE": -1.0}, {"member": "Ar", "note": "For Ar as an interstitial, or on a site beside an interstitial Ir atom, at the boundary: in this narrow cell it can travel through its periodic image, by a closed row of displaced atoms or by leaving a part of itself behind, which is no lone defect's route. Such forms, and the hops whose proposed paths do so, were set aside. ", "r²SCAN": -0.39, "PBEsol": -0.43, "RPBE": -0.41}, {"member": "Ca", "r²SCAN": 0.18, "PBEsol": 0.09, "RPBE": 0.16}, {"member": "Sc", "r²SCAN": -0.89, "PBEsol": -1.25, "RPBE": -0.86}, {"member": "Ti", "r²SCAN": -1.92, "PBEsol": -2.28, "RPBE": -1.89}, {"member": "V", "r²SCAN": -1.97, "PBEsol": -2.34, "RPBE": -1.95}, {"member": "Cr", "r²SCAN": -2.17, "PBEsol": -2.35, "RPBE": -2.04}, {"member": "Mn", "r²SCAN": -2.01, "RPBE": -2.07}, {"member": "Fe", "r²SCAN": -2.08, "PBEsol": -2.38, "RPBE": -2.01}, {"member": "Co", "r²SCAN": -2.01, "PBEsol": -2.34, "RPBE": -1.96}, {"member": "Cu", "r²SCAN": -1.86, "PBEsol": -2.2, "RPBE": -1.78}, {"member": "Zn", "r²SCAN": -1.98, "PBEsol": -2.28, "RPBE": -1.87}, {"member": "Ga", "r²SCAN": -1.78, "PBEsol": -2.09, "RPBE": -1.77}, {"member": "Ge", "r²SCAN": -1.52, "PBEsol": -1.7, "RPBE": -1.44}, {"member": "As", "r²SCAN": -1.19, "PBEsol": -1.57, "RPBE": -1.2}, {"member": "Se", "r²SCAN": -1.09, "PBEsol": -1.47, "RPBE": -1.17}, {"member": "Br", "r²SCAN": -0.65, "PBEsol": -1.06, "RPBE": -0.71}, {"member": "Y", "r²SCAN": 0.55, "PBEsol": 0.44, "RPBE": 0.48}, {"member": "Nb", "r²SCAN": -1.72, "PBEsol": -1.95, "RPBE": -1.68}, {"member": "Mo", "r²SCAN": -1.92, "PBEsol": -2.23, "RPBE": -1.9}, {"member": "Ru", "note": "For Ru in place of Ir, with one Ir vacancy, in the perfect crystal: the final single point at its highest point in any direction is magnetic, which lowers it by 0.11 eV in r²SCAN, and it wasn't relaxed in that state.", "r²SCAN": -2.05, "PBEsol": -2.49, "RPBE": -2.12}, {"member": "Rh", "r²SCAN": -2.07, "PBEsol": -2.46, "RPBE": -1.99}, {"member": "Pd", "note": "For Pd as an interstitial, or on a site beside an interstitial Ir atom, at the boundary: its highest hop along [1-30] moves 4 atoms at once, by 7.5 Å in all, in a cell only 9.8 Å wide, so its barrier may depend on that width.", "r²SCAN": -1.5, "PBEsol": -1.84, "RPBE": -1.46}, {"member": "Ag", "r²SCAN": -1.02, "PBEsol": -1.41, "RPBE": -0.97}, {"member": "In", "r²SCAN": -0.92, "PBEsol": -1.21, "RPBE": -0.88}, {"member": "Sn", "r²SCAN": -1.21, "PBEsol": -1.44, "RPBE": -1.11}, {"member": "Sb", "r²SCAN": -1.26, "PBEsol": -1.45, "RPBE": -1.15}, {"member": "Te", "r²SCAN": -1.15, "PBEsol": -1.25, "RPBE": -1.02}, {"member": "La", "note": "For La in place of Ir, with one Ir vacancy, at the boundary: in this narrow cell it can travel through its periodic image, by a closed row of displaced atoms or by leaving a part of itself behind, which is no lone defect's route. Such forms, and the hops whose proposed paths do so, were set aside. ", "r²SCAN": 0.49, "PBEsol": 0.48, "RPBE": 0.44}, {"member": "Hf", "note": "For Hf as an interstitial, or on a site beside an interstitial Ir atom, at the boundary: in this narrow cell it can travel through its periodic image, by a closed row of displaced atoms or by leaving a part of itself behind, which is no lone defect's route. Such forms, and the hops whose proposed paths do so, were set aside. ", "r²SCAN": -0.81, "PBEsol": -1.05, "RPBE": -0.76}, {"member": "Ta", "r²SCAN": -1.65, "PBEsol": -2.01, "RPBE": -1.63}, {"member": "W", "r²SCAN": -2.13, "PBEsol": -2.39, "RPBE": -2.08}, {"member": "Re", "note": "For Re in place of Ir, with one Ir vacancy, in the perfect crystal: the final single point at its highest point in any direction is magnetic, which lowers it by 0.19 eV in r²SCAN and 0.07 eV in RPBE, and it wasn't relaxed in that state.", "r²SCAN": -2.3, "PBEsol": -2.71, "RPBE": -2.33}, {"member": "Ir's own atoms", "r²SCAN": -2.24, "PBEsol": -2.59, "RPBE": -2.19}, {"member": "Pt", "r²SCAN": -1.6, "PBEsol": -1.98, "RPBE": -1.58}, {"member": "Au", "r²SCAN": -1.07, "PBEsol": -1.4, "RPBE": -1.04}, {"member": "Pb", "r²SCAN": -0.77, "PBEsol": -0.76, "RPBE": -0.72}, {"member": "Bi", "r²SCAN": -0.62, "PBEsol": -0.6, "RPBE": -0.52}, {"member": "Th", "r²SCAN": 0.73, "PBEsol": 0.78, "RPBE": 0.69}], "agreement": {"margin": 0.05, "RPBE against r²SCAN": {"on_each_member's_sign": {"agree": 53, "disagree": 0}, "on_each_pair's_order": {"agree": 1283, "disagree": 6, "too_close_to_tell": 89}, "mean_difference": 0.0406, "mean_absolute_difference_as_percent_of_the_mean_size": 4.5, "mean_absolute_difference_in_changes_between_members_as_percent_of_their_mean_size": 9.0}, "PBEsol against r²SCAN": {"on_each_member's_sign": {"agree": 52, "disagree": 0}, "on_each_pair's_order": {"agree": 1204, "disagree": 36, "too_close_to_tell": 86}, "mean_difference": -0.242, "mean_absolute_difference_as_percent_of_the_mean_size": 18.9, "mean_absolute_difference_in_changes_between_members_as_percent_of_their_mean_size": 20.3}}}, {"quantity": "activation energy of that mover's dilute flux in the easiest direction less the perfect crystal's, in eV (with the segregation energy counted)", "methods_and_checks": [{"for": ["H", "Li", "Be", "B", "C", "N", "O", "F", "Na", "Mg", "Al", "Si", "P", "S", "Cl", "Ar", "Ca", "Sc", "Ti", "V", "Cu", "Zn", "Ga", "Ge", "As", "Se", "Br", "Y", "Nb", "Mo", "Ru", "Rh", "Pd", "Ag", "In", "Sn", "Sb", "Te", "La", "Hf", "Ta", "W", "Re", "Pt", "Au", "Pb", "Bi", "Th"], "about": "r²SCAN forms and saddles in the DFT code, from a learned potential's search, with the other methods as single points on those structures, scaled to their own lattices. They're at 0 K, with one defect in a small periodic cell. Each activation energy counts from the lowest state in its own cell, so a boundary that binds the mover can have a higher one than the crystal and still carry more. H, B, C, N and O were made to travel only as interstitials. This sort missed its lab check, of activation energies in metals. Differences between guests in one metal were off by 0.41 eV, or 148% of their measured size. Differences between metals' self-diffusion were off by 0.50 eV, or 54% of their measured size. Most guests' measurements are of the triple product, which includes segregation, and were compared with the route's top over the guest in the perfect crystal. The median of three of our higher-energy boundaries stood for a polycrystal. Each was taken in its easiest direction, though a real polycrystal needs the harder ones too."}, {"for": ["Cr", "Mn", "Fe", "Co"], "about": "r²SCAN forms and saddles in the DFT code, from a learned potential's search, with the other methods as single points on those structures, scaled to their own lattices. They're at 0 K, with one defect in a small periodic cell. Each activation energy counts from the lowest state in its own cell, so a boundary that binds the mover can have a higher one than the crystal and still carry more. H, B, C, N and O were made to travel only as interstitials. This sort missed its lab check, of activation energies in metals. Differences between guests in one metal were off by 0.41 eV, or 148% of their measured size. Differences between metals' self-diffusion were off by 0.50 eV, or 54% of their measured size. Most guests' measurements are of the triple product, which includes segregation, and were compared with the route's top over the guest in the perfect crystal. The median of three of our higher-energy boundaries stood for a polycrystal. Each was taken in its easiest direction, though a real polycrystal needs the harder ones too."}], "members": [{"member": "H", "r²SCAN": -1.03, "PBEsol": -1.11, "RPBE": -0.95}, {"member": "Li", "r²SCAN": -2.16, "PBEsol": -2.46, "RPBE": -2.1}, {"member": "Be", "r²SCAN": -2.72, "PBEsol": -2.98, "RPBE": -2.53}, {"member": "B", "r²SCAN": -3.15, "PBEsol": -3.28, "RPBE": -2.9}, {"member": "C", "r²SCAN": -2.72, "PBEsol": -2.82, "RPBE": -2.48}, {"member": "N", "r²SCAN": -2.89, "PBEsol": -2.91, "RPBE": -2.61}, {"member": "O", "r²SCAN": -3.34, "PBEsol": -3.4, "RPBE": -3.11}, {"member": "F", "r²SCAN": -3.2, "PBEsol": -3.56, "RPBE": -2.99}, {"member": "Na", "r²SCAN": -2.0, "PBEsol": -2.3, "RPBE": -1.98}, {"member": "Mg", "note": "For Mg as an interstitial, or on a site beside an interstitial Ir atom, at the boundary: its highest hop along [1-30] moves 5 atoms at once, by 9.2 Å in all, in a cell only 9.8 Å wide, so its barrier may depend on that width.", "r²SCAN": -2.08, "PBEsol": -2.47, "RPBE": -1.96}, {"member": "Al", "r²SCAN": -2.13, "PBEsol": -2.48, "RPBE": -2.08}, {"member": "Si", "r²SCAN": -2.19, "PBEsol": -2.53, "RPBE": -2.13}, {"member": "P", "r²SCAN": -2.88, "PBEsol": -3.07, "RPBE": -2.71}, {"member": "S", "r²SCAN": -3.47, "PBEsol": -3.63, "RPBE": -3.22}, {"member": "Cl", "r²SCAN": -3.14, "PBEsol": -3.54, "RPBE": -3.03}, {"member": "Ar", "note": "For Ar as an interstitial, or on a site beside an interstitial Ir atom, at the boundary: in this narrow cell it can travel through its periodic image, by a closed row of displaced atoms or by leaving a part of itself behind, which is no lone defect's route. Such forms, and the hops whose proposed paths do so, were set aside. ", "r²SCAN": -3.27, "PBEsol": -3.24, "RPBE": -3.13}, {"member": "Ca", "r²SCAN": -2.09, "PBEsol": -2.15, "RPBE": -2.03}, {"member": "Sc", "r²SCAN": -1.96, "PBEsol": -2.37, "RPBE": -1.92}, {"member": "Ti", "r²SCAN": -2.16, "PBEsol": -2.5, "RPBE": -2.1}, {"member": "V", "r²SCAN": -2.19, "PBEsol": -2.54, "RPBE": -2.14}, {"member": "Cr", "r²SCAN": -2.27, "PBEsol": -2.52, "RPBE": -2.16}, {"member": "Mn", "r²SCAN": -2.24, "RPBE": -2.16}, {"member": "Fe", "r²SCAN": -2.16, "PBEsol": -2.48, "RPBE": -2.09}, {"member": "Co", "r²SCAN": -2.12, "PBEsol": -2.5, "RPBE": -2.09}, {"member": "Cu", "r²SCAN": -2.1, "PBEsol": -2.43, "RPBE": -2.05}, {"member": "Zn", "r²SCAN": -2.29, "PBEsol": -2.64, "RPBE": -2.24}, {"member": "Ga", "r²SCAN": -2.21, "PBEsol": -2.55, "RPBE": -2.17}, {"member": "Ge", "r²SCAN": -2.38, "PBEsol": -2.57, "RPBE": -2.23}, {"member": "As", "r²SCAN": -2.56, "PBEsol": -2.87, "RPBE": -2.42}, {"member": "Se", "r²SCAN": -2.72, "PBEsol": -2.97, "RPBE": -2.63}, {"member": "Br", "r²SCAN": -3.06, "PBEsol": -3.25, "RPBE": -2.86}, {"member": "Y", "r²SCAN": -2.01, "PBEsol": -2.11, "RPBE": -1.92}, {"member": "Nb", "r²SCAN": -2.01, "PBEsol": -2.33, "RPBE": -1.95}, {"member": "Mo", "r²SCAN": -2.2, "PBEsol": -2.5, "RPBE": -2.15}, {"member": "Ru", "note": "For Ru in place of Ir, with one Ir vacancy, in the perfect crystal: the final single point at its highest point in any direction is magnetic, which lowers it by 0.11 eV in r²SCAN, and it wasn't relaxed in that state.", "r²SCAN": -2.12, "PBEsol": -2.56, "RPBE": -2.18}, {"member": "Rh", "r²SCAN": -2.23, "PBEsol": -2.59, "RPBE": -2.16}, {"member": "Pd", "note": "For Pd as an interstitial, or on a site beside an interstitial Ir atom, at the boundary: its highest hop along [1-30] moves 4 atoms at once, by 7.5 Å in all, in a cell only 9.8 Å wide, so its barrier may depend on that width.", "r²SCAN": -2.12, "PBEsol": -2.41, "RPBE": -2.05}, {"member": "Ag", "r²SCAN": -2.05, "PBEsol": -2.4, "RPBE": -1.97}, {"member": "In", "r²SCAN": -2.07, "PBEsol": -2.44, "RPBE": -2.04}, {"member": "Sn", "r²SCAN": -2.32, "PBEsol": -2.69, "RPBE": -2.25}, {"member": "Sb", "r²SCAN": -2.56, "PBEsol": -2.89, "RPBE": -2.48}, {"member": "Te", "r²SCAN": -2.93, "PBEsol": -3.12, "RPBE": -2.76}, {"member": "La", "note": "For La in place of Ir, with one Ir vacancy, at the boundary: in this narrow cell it can travel through its periodic image, by a closed row of displaced atoms or by leaving a part of itself behind, which is no lone defect's route. Such forms, and the hops whose proposed paths do so, were set aside. ", "r²SCAN": -3.48, "PBEsol": -3.38, "RPBE": -3.21}, {"member": "Hf", "note": "For Hf as an interstitial, or on a site beside an interstitial Ir atom, at the boundary: in this narrow cell it can travel through its periodic image, by a closed row of displaced atoms or by leaving a part of itself behind, which is no lone defect's route. Such forms, and the hops whose proposed paths do so, were set aside. ", "r²SCAN": -1.85, "PBEsol": -2.2, "RPBE": -1.8}, {"member": "Ta", "r²SCAN": -2.0, "PBEsol": -2.34, "RPBE": -1.94}, {"member": "W", "r²SCAN": -2.45, "PBEsol": -2.7, "RPBE": -2.37}, {"member": "Re", "note": "For Re in place of Ir, with one Ir vacancy, in the perfect crystal: the final single point at its highest point in any direction is magnetic, which lowers it by 0.19 eV in r²SCAN and 0.07 eV in RPBE, and it wasn't relaxed in that state.", "r²SCAN": -2.56, "PBEsol": -2.96, "RPBE": -2.56}, {"member": "Pt", "r²SCAN": -2.09, "PBEsol": -2.45, "RPBE": -2.04}, {"member": "Au", "r²SCAN": -2.11, "PBEsol": -2.4, "RPBE": -2.02}, {"member": "Pb", "r²SCAN": -2.66, "PBEsol": -2.73, "RPBE": -2.58}, {"member": "Bi", "r²SCAN": -2.84, "PBEsol": -2.94, "RPBE": -2.72}, {"member": "Th", "r²SCAN": -3.23, "PBEsol": -3.12, "RPBE": -2.92}], "agreement": {"margin": 0.05, "RPBE against r²SCAN": {"on_each_member's_sign": {"agree": 52, "disagree": 0}, "on_each_pair's_order": {"agree": 1146, "disagree": 3, "too_close_to_tell": 177}, "mean_difference": 0.106, "mean_absolute_difference_as_percent_of_the_mean_size": 4.4, "mean_absolute_difference_in_changes_between_members_as_percent_of_their_mean_size": 15.8}, "PBEsol against r²SCAN": {"on_each_member's_sign": {"agree": 51, "disagree": 0}, "on_each_pair's_order": {"agree": 1061, "disagree": 24, "too_close_to_tell": 190}, "mean_difference": -0.252, "mean_absolute_difference_as_percent_of_the_mean_size": 10.7, "mean_absolute_difference_in_changes_between_members_as_percent_of_their_mean_size": 27.3}}}]}